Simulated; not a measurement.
{"formula": "La6NiIr3", "space_group": "P2_1/m", "property": "Bader charges", "method": {"name": "r²SCAN, with Bader's analysis of the density", "program": "our DFT code", "known_error": "In our tests on over 100 crystals, our DFT code's and VASP's mean charges of an element differed by 0.01 e in the median, and by about 0.3 e at most, in perchlorates, where our DFT code's match a calculation with all the electrons."}, "notes": ["Sites are numbered by element in the order of the structure's list, and are given only where an element's atoms differ by 0.05 e or more.", "A Bader charge is not an oxidation state: in a salt it's usually smaller, and in an alloy it also counts how the atoms share the space.", "Our own script averages the atoms' charges, and gives any maximum of the density on a bond between two like atoms of a non-metal or metalloid to those atoms.", "Electrons between the atoms, as in an electride, count as an atom's unless the density has a maximum there.", "The values leave out spin–orbit coupling."], "values": {"mean_charges_e": {"La": 1.23, "Ni": -1.43, "Ir": -1.99}, "charges_of_unlike_sites_e": {"La1": 1.16, "La2": 1.32, "La3": 1.2, "La4": 1.25, "La5": 1.22, "La6": 1.26}, "mean_basin_volumes_Å3": {"La": 26.1, "Ir": 34.6, "Ni": 29.4}}, "structure": {"cell": {"a": 12.123, "b": 4.204, "c": 12.14, "beta": 110.58}, "sites": [["La", "2e", 0.0566, 0.25, 0.4022], ["La", "2e", 0.1002, 0.25, 0.9406], ["La", "2e", 0.3983, 0.25, 0.5541], ["La", "2e", 0.5693, 0.25, 0.9037], ["La", "2e", 0.7264, 0.25, 0.2413], ["La", "2e", 0.7624, 0.25, 0.7295], ["Ir", "2e", 0.0643, 0.25, 0.1703], ["Ir", "2e", 0.3385, 0.25, 0.9216], ["Ir", "2e", 0.7877, 0.25, 0.4944], ["Ni", "2e", 0.4466, 0.25, 0.3143]], "relaxed_in": "r²SCAN", "starting_structure": "a guess, made by putting other elements into a known structure and scaling its cell"}, "ground_state": {"method": "r²SCAN", "program": "our DFT code", "energy_above_hull_meV_per_atom": 41, "magnetic_order": "none"}, "run_times": {"this_property": ["Our DFT code, r²SCAN single point with Bader charges (20 atoms, 144 k-points): 75 s on 16 vCPUs (Intel Xeon)."]}}